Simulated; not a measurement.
{"material": "F-43m InSb(110) on I4₁/amd HfSiO₄(101)", "family": "junctions of semiconductors and insulators", "design": {"substrate": "HfSiO4", "film": "InSb", "fit": 1}, "method": "One abrupt interface between two stoichiometric slabs in vacuum, at 0 K, with the film strained to the substrate. Indices are on the axes of each space group's standard setting. Each crystal was relaxed beforehand in r²SCAN+rVV10 in VASP. The learned potential PET-MAD ranked its faces and endings, and with D3 chose the arrangement, and but for magnetic metals and some other magnets set the film's thinning and inner displacements and each slab's far face, which DFT holds as they are. r²SCAN+rVV10 in our DFT code (PAW, 480 eV, dipole correction) relaxed up to 6 Å on each side of the interface, and the same atoms of each slab alone, for up to three pairs of endings. The values are those of the pair with the highest work of separation less the cost of its two cuts, which is the potential's less what the bare slabs gain in DFT. Band edges are those of the unstrained bulk crystals in HSE06, plus any spin–orbit shift from r²SCAN in VASP, lined up by the atoms' potentials in each slab's middle, and followed to the interface along any field there.", "check_against_measurements": {"summary": "The valence offsets were compared with published measurements on 103 pairs, whatever face was measured, and the conduction offsets on 40, many of them derived from measured gaps. They were 0.91 and 0.93 eV off (root mean square). Half of the valence offsets were within 0.38 eV, but 19 missed by over 1 eV, and the worst by 3.9 eV. Sorted afterwards, those with a face that is said to be made neutral by a partly filled plane, or with a warning of a field, did no better than predicting no change, and those with a gap of over 6 eV were about 1.2 eV off. The work and the dipole are unchecked. About a fifth of the library was added after this comparison: most of its magnets, ordered alloys and semimetals, every crystal of over 24 atoms, and those with Pr, Nd or a noble gas.", "properties": {"valence offset": {"bar": "missed, with a mean error in a change of 0.92 eV, against a bar of 0.35 and 1.76 for predicting no change", "least_change_taken_as_resolved": "0.95 eV"}, "conduction offset": {"bar": "missed, with a mean error in a change of 0.70 eV, against a bar of 0.35 and 1.42 for predicting no change", "least_change_taken_as_resolved": "0.95 eV"}}}, "known_limit": "Our DFT code often warns that a k-mesh, which is shifted off Γ, lacks the crystal's symmetry. For 107 bulk crystals with that warning, the HSE06 gaps were within 0.1 eV of VASP's. Its effect on the slabs is untested.", "warnings": ["Nothing tests how far the two crystals would react in time, or whether this interface could be grown. Other faces, endings or oxygen contents can give very different values."], "caution": "Some of these results are doubtful; see the notes after them.", "substrate": {"formula": "HfSiO4", "space_group": "I4_1/amd", "lattice_lengths_A": [6.557, 6.557, 5.963], "face": "(101)", "cells_in_the_ending": 1, "outer_planes_before_relaxing": "Hf, O₃ at 0.4 Å, SiO at 1.1 Å, SiO at 2.2 Å", "on_the_relaxed_bare_face": "each element's outermost atom lies at a depth of 0.0 Å for O, 0.2 Å for Hf and 0.8 Å for Si", "hse06_gap_eV": 7.29, "r2scan_rvv10_gap_without_spin_orbit_coupling_eV": 6.06, "spin_orbit_coupling_included": true, "bare_ionisation_energy_eV": 7.26, "bare_electron_affinity_eV": -0.03}, "film": {"formula": "InSb", "space_group": "F-43m", "lattice_lengths_A": [6.528, 6.528, 6.528], "face": "(110)", "cells_in_the_ending": 1, "outer_planes_before_relaxing": "InSb, InSb at 2.3 Å", "on_the_relaxed_bare_face": "each element's outermost atom lies at a depth of 0.0 Å for Sb and 0.9 Å for In", "note": "The lattice lengths are the unstrained crystal's, and the bare levels the strained film's.", "hse06_gap_eV": 0.09, "r2scan_rvv10_gap_without_spin_orbit_coupling_eV": 0.09, "spin_orbit_coupling_included": true, "bare_ionisation_energy_eV": 4.53, "bare_electron_affinity_eV": 4.44}, "fit": "2 cells of InSb(110) on 2 of HfSiO₄(101), with [001] along [010], in 58.1 Å² and 160 atoms; the film is strained by +0.4% and −4.0% in the plane and +1.0% along its normal", "values": {"valence_offset_eV": 3.23, "conduction_offset_eV": -3.97, "work_of_separation_J_per_m2": 0.49, "shortest_distance_across_A": 2.37, "interface_dipole_eV": 0.5, "alignment": "straddling (type I), with the lower conduction edge in InSb and the higher valence edge in InSb"}, "standard_errors": {}, "definitions": {"valence_offset_eV": "The film's valence edge less the substrate's.", "conduction_offset_eV": "The film's conduction edge less the substrate's.", "work_of_separation_J_per_m2": "The energy to part the interface into two relaxed slabs, with the film still strained.", "shortest_distance_across_A": "The shortest distance between an atom of the substrate and one of the film.", "interface_dipole_eV": "How far joining raises the film's levels against the substrate's, from where a common vacuum level puts them."}, "search": ["the learned potential PET-MAD, with D3's dispersion, relaxed 32 placings, and has a work of separation of 0.46 J/m² for this one", "HfSiO₄ ends, before relaxing and in one cell of its face, in Hf, O₃ at 0.4 Å, SiO at 1.1 Å, SiO at 2.2 Å", "InSb ends, before relaxing and in one cell of its face, in InSb, InSb at 2.3 Å"], "other_endings": [], "bonding": "shortest distance across 2.37 Å (In–O, the film's atom first); contacts within 1.17 times their covalent radii and 0.7 Å of both atoms' shortest: In–O 1.7 per nm² at 2.37 Å, Sb–Hf 3.4 per nm² at 3.11–3.63 Å, In–Hf 1.7 per nm² at 3.41 Å", "structure": {"cell_A": [[-3.9, 5.271, 0.0], [-7.125, -5.271, 0.0], [0.0, 0.0, 57.6]], "symbols": "Hf O O O O Si Si O O O O Hf Hf O O O O Si Si O O O O Hf Hf O O O O Si Si O O O O Hf Hf O O O O Si Si O O O O Hf Hf O O O O Si Si O O O O Hf Hf O O O O Si Si O O O O Hf Hf O O O O Si Si O O O O Hf Hf O O O O Si Si O O O O Hf Hf O O O O Si Si O O O O Hf Hf O O O O Si Si O O O O Hf In Sb In Sb In Sb In Sb In Sb In Sb In Sb In Sb In Sb In Sb In Sb In Sb In Sb In Sb In Sb In Sb In Sb In Sb In Sb In Sb", "substrate_atoms": 120, "positions_from_the_learned_potential_A": [[-8.14, -1.94, 6.81], [-9.51, -0.5, 6.64], [-7.16, -3.67, 6.64], [-2.64, 2.13, 7.1], [-6.58, -0.79, 7.45], [-5.23, 0.2, 7.38], [-2.56, 2.19, 8.67], [-8.35, -2.1, 8.82], [-5.11, 0.3, 9.06], [-3.82, 2.77, 9.48], [-2.38, 0.81, 9.48], [-6.82, -0.97, 9.77], [-4.12, 1.03, 10.85], [-7.16, -2.73, 11.19], [-8.61, -0.78, 11.19], [-5.86, -0.26, 11.46], [-2.65, 2.11, 11.95], [-8.47, -2.19, 11.97], [-5.72, -0.15, 13.07], [-4.41, 0.81, 13.09], [-8.34, -2.09, 13.58], [-1.51, 0.39, 13.87], [-3.97, 3.71, 13.87], [-2.96, 1.89, 14.17], [-7.33, -1.35, 15.28], [-3.27, 0.15, 15.58], [-4.71, 2.1, 15.58], [-1.96, 2.63, 15.87], [-5.88, -0.27, 16.36], [-4.58, 0.69, 16.38], [-8.94, -2.54, 17.48], [-7.64, -1.57, 17.5], [-4.44, 0.8, 17.99], [-3.12, 3.28, 18.28], [-1.68, 1.33, 18.28], [-6.19, -0.5, 18.59], [-3.43, 1.54, 19.69], [-6.5, -2.24, 19.99], [-7.94, -0.29, 19.99], [-5.18, 0.24, 20.28], [-1.98, 2.61, 20.77], [-7.8, -1.69, 20.79], [-5.04, 0.35, 21.89], [-3.74, 1.31, 21.91], [-7.67, -1.6, 22.41], [-0.84, 0.89, 22.68], [-3.3, 4.2, 22.67], [-2.28, 2.39, 23.01], [-6.72, -0.86, 24.08], [-2.58, 0.63, 24.39], [-4.01, 2.6, 24.38], [-8.45, -2.07, 24.77], [-5.2, 0.26, 25.08], [-3.84, 1.22, 25.2], [-8.33, -1.98, 26.44], [-6.97, -1.0, 26.39], [-3.78, 1.27, 26.79], [-9.55, -1.31, 27.24], [-8.02, -3.4, 27.08], [-5.36, 0.02, 27.09], [-6.52, 3.33, 6.81], [-3.99, -0.5, 6.64], [-5.54, 1.6, 6.64], [-8.15, 2.13, 7.1], [-1.06, -0.79, 7.45], [-10.75, 0.2, 7.38], [-4.17, -3.08, 8.67], [-2.84, -2.1, 8.82], [-6.72, -4.97, 9.06], [-5.44, -2.5, 9.48], [-7.89, 0.81, 9.48], [-1.31, -0.97, 9.77], [-5.74, -4.24, 10.85], [-5.55, 2.54, 11.19], [-3.1, -0.78, 11.19], [-0.35, -0.26, 11.46], [-8.17, 2.11, 11.95], [-2.96, -2.19, 11.97], [-4.11, 5.12, 13.07], [-6.03, -4.46, 13.09], [-2.82, -2.09, 13.58], [-7.02, 0.39, 13.87], [-5.58, -1.56, 13.87], [-4.58, -3.38, 14.17], [-1.82, -1.35, 15.28], [-8.78, 0.15, 15.58], [-6.33, -3.17, 15.58], [-3.57, -2.64, 15.87], [-4.27, 5.0, 16.36], [-6.19, -4.58, 16.38], [-3.43, -2.54, 17.48], [-2.13, -1.57, 17.5], [-6.05, -4.47, 17.99], [-4.74, -1.99, 18.28], [-7.19, 1.33, 18.28], [-0.68, -0.5, 18.59], [-5.04, -3.73, 19.69], [-4.88, 3.03, 19.99], [-2.43, -0.29, 19.99], [-6.8, -5.03, 20.28], [-7.49, 2.61, 20.77], [-2.29, -1.69, 20.79], [-6.66, -4.92, 21.89], [-5.35, -3.96, 21.91], [-6.06, 3.67, 22.42], [-6.36, 0.88, 22.67], [-4.91, -1.06, 22.68], [-3.9, -2.88, 23.01], [-5.05, 4.39, 24.09], [-8.11, 0.67, 24.37], [-5.65, -2.64, 24.39], [-6.75, 3.01, 24.82], [-6.8, -5.03, 25.06], [-5.49, -4.04, 25.18], [-6.6, 3.18, 26.46], [-5.29, 4.18, 26.36], [-5.38, -3.97, 26.76], [-3.98, -1.4, 27.14], [-6.31, 1.87, 27.45], [-7.05, -5.13, 27.16], [-2.9, 1.3, 50.11], [-9.09, -1.51, 50.96], [-9.87, -0.46, 48.43], [-1.64, -0.4, 48.32], [-2.61, 0.91, 46.03], [-8.97, -1.68, 46.03], [-9.91, -0.41, 43.7], [-1.67, -0.36, 43.7], [-2.61, 0.91, 41.37], [-8.97, -1.68, 41.37], [-9.91, -0.41, 39.04], [-1.67, -0.36, 39.04], [-2.61, 0.91, 36.71], [-8.97, -1.68, 36.71], [-9.91, -0.41, 34.38], [-1.67, -0.36, 34.38], [-2.66, 0.89, 32.01], [-8.82, -1.75, 32.2], [-10.12, -0.08, 30.45], [-1.75, -0.26, 29.63], [-6.47, -1.33, 50.11], [-5.53, 1.13, 50.96], [-6.3, 2.18, 48.43], [-5.2, -3.04, 48.32], [-6.18, -1.73, 46.03], [-5.4, 0.95, 46.03], [-6.34, 2.23, 43.7], [-5.23, -3.0, 43.7], [-6.18, -1.73, 41.37], [-5.4, 0.95, 41.37], [-6.34, 2.23, 39.04], [-5.23, -3.0, 39.04], [-6.18, -1.73, 36.71], [-5.4, 0.95, 36.71], [-6.34, 2.23, 34.38], [-5.23, -3.0, 34.38], [-6.01, -1.74, 32.0], [-5.47, 1.0, 31.94], [-6.66, 2.43, 29.7], [-5.51, -2.82, 29.49]], "relaxed_positions_A": [[-8.14, -1.94, 6.81], [-9.51, -0.5, 6.64], [-7.16, -3.67, 6.64], [-2.64, 2.13, 7.1], [-6.58, -0.79, 7.45], [-5.23, 0.2, 7.38], [-2.56, 2.19, 8.67], [-8.35, -2.1, 8.82], [-5.11, 0.3, 9.06], [-3.82, 2.77, 9.48], [-2.38, 0.81, 9.48], [-6.82, -0.97, 9.77], [-4.12, 1.03, 10.85], [-7.16, -2.73, 11.19], [-8.61, -0.78, 11.19], [-5.86, -0.26, 11.46], [-2.65, 2.11, 11.95], [-8.47, -2.19, 11.97], [-5.72, -0.15, 13.07], [-4.41, 0.81, 13.09], [-8.34, -2.09, 13.58], [-1.51, 0.39, 13.87], [-3.97, 3.71, 13.87], [-2.96, 1.89, 14.17], [-7.33, -1.35, 15.28], [-3.27, 0.15, 15.58], [-4.71, 2.1, 15.58], [-1.96, 2.63, 15.87], [-5.88, -0.27, 16.36], [-4.58, 0.69, 16.38], [-8.94, -2.54, 17.48], [-7.64, -1.57, 17.5], [-4.44, 0.8, 17.99], [-3.12, 3.28, 18.28], [-1.68, 1.33, 18.28], [-6.19, -0.5, 18.59], [-3.43, 1.54, 19.69], [-6.5, -2.24, 19.99], [-7.94, -0.29, 19.99], [-5.18, 0.24, 20.28], [-1.98, 2.61, 20.77], [-7.8, -1.69, 20.79], [-5.04, 0.35, 21.89], [-3.74, 1.31, 21.91], [-7.67, -1.6, 22.41], [-0.84, 0.89, 22.67], [-3.3, 4.2, 22.66], [-2.28, 2.39, 23.01], [-6.71, -0.86, 24.08], [-2.58, 0.62, 24.4], [-4.01, 2.6, 24.38], [-8.45, -2.08, 24.78], [-5.2, 0.26, 25.08], [-3.84, 1.22, 25.2], [-8.32, -1.98, 26.44], [-6.97, -0.99, 26.39], [-3.8, 1.28, 26.79], [-9.54, -1.31, 27.25], [-8.0, -3.4, 27.08], [-5.36, 0.02, 27.11], [-6.52, 3.33, 6.81], [-3.99, -0.5, 6.64], [-5.54, 1.6, 6.64], [-8.15, 2.13, 7.1], [-1.06, -0.79, 7.45], [-10.75, 0.2, 7.38], [-4.17, -3.08, 8.67], [-2.84, -2.1, 8.82], [-6.72, -4.97, 9.06], [-5.44, -2.5, 9.48], [-7.89, 0.81, 9.48], [-1.31, -0.97, 9.77], [-5.74, -4.24, 10.85], [-5.55, 2.54, 11.19], [-3.1, -0.78, 11.19], [-0.35, -0.26, 11.46], [-8.17, 2.11, 11.95], [-2.96, -2.19, 11.97], [-4.11, 5.12, 13.07], [-6.03, -4.46, 13.09], [-2.82, -2.09, 13.58], [-7.02, 0.39, 13.87], [-5.58, -1.56, 13.87], [-4.58, -3.38, 14.17], [-1.82, -1.35, 15.28], [-8.78, 0.15, 15.58], [-6.33, -3.17, 15.58], [-3.57, -2.64, 15.87], [-4.27, 5.0, 16.36], [-6.19, -4.58, 16.38], [-3.43, -2.54, 17.48], [-2.13, -1.57, 17.5], [-6.05, -4.47, 17.99], [-4.74, -1.99, 18.28], [-7.19, 1.33, 18.28], [-0.68, -0.5, 18.59], [-5.04, -3.73, 19.69], [-4.88, 3.03, 19.99], [-2.43, -0.29, 19.99], [-6.8, -5.03, 20.28], [-7.49, 2.61, 20.77], [-2.29, -1.69, 20.79], [-6.66, -4.92, 21.89], [-5.35, -3.96, 21.91], [-6.06, 3.67, 22.42], [-6.36, 0.88, 22.67], [-4.9, -1.06, 22.68], [-3.9, -2.88, 23.01], [-5.05, 4.38, 24.09], [-8.12, 0.66, 24.36], [-5.66, -2.64, 24.38], [-6.76, 3.0, 24.83], [-6.81, -5.02, 25.05], [-5.49, -4.04, 25.18], [-6.6, 3.17, 26.46], [-5.29, 4.17, 26.36], [-5.37, -3.97, 26.76], [-3.98, -1.39, 27.14], [-6.31, 1.87, 27.46], [-7.05, -5.14, 27.15], [-2.91, 1.3, 50.14], [-9.1, -1.51, 50.99], [-9.87, -0.46, 48.46], [-1.65, -0.41, 48.35], [-2.62, 0.9, 46.06], [-8.97, -1.69, 46.06], [-9.91, -0.41, 43.73], [-1.68, -0.37, 43.73], [-2.62, 0.9, 41.4], [-8.97, -1.69, 41.4], [-9.91, -0.41, 39.07], [-1.68, -0.37, 39.07], [-2.62, 0.9, 36.74], [-8.97, -1.69, 36.74], [-9.91, -0.41, 34.41], [-1.68, -0.37, 34.41], [-2.67, 0.9, 32.06], [-8.83, -1.74, 32.2], [-10.13, -0.08, 30.45], [-1.77, -0.22, 29.63], [-6.47, -1.34, 50.14], [-5.54, 1.12, 50.99], [-6.31, 2.17, 48.46], [-5.21, -3.04, 48.35], [-6.18, -1.73, 46.06], [-5.41, 0.95, 46.06], [-6.35, 2.22, 43.73], [-5.24, -3.0, 43.73], [-6.18, -1.73, 41.4], [-5.41, 0.95, 41.4], [-6.35, 2.22, 39.07], [-5.24, -3.0, 39.07], [-6.18, -1.73, 36.74], [-5.41, 0.95, 36.74], [-6.35, 2.22, 34.41], [-5.24, -3.0, 34.41], [-6.03, -1.75, 32.04], [-5.48, 0.99, 31.94], [-6.69, 2.46, 29.72], [-5.56, -2.79, 29.48]], "largest_force_eV_per_A": 0.047}, "notes_on_the_results": {"warnings": ["r²SCAN inverts InSb's bands, at least with spin–orbit coupling, so its shifts are those of its p and s levels at Γ, which were told apart once beforehand. Its edges are less sure for that."]}, "run_times": ["structure search with the learned potential PET-MAD and D3 (160 atoms): 455 s on 16 vCPUs (AMD EPYC).", "r²SCAN+rVV10 potentials and edges of a bulk crystal in our DFT code, 2 runs (2 to 12 atoms): 5 to 7 s each on 16 vCPUs (AMD EPYC).", "HSE06 band edges of a bulk crystal in our DFT code, 2 runs (2 to 12 atoms): 6 to 29 s each on 16 vCPUs (AMD EPYC, Intel Xeon).", "r²SCAN+rVV10 relaxation of a slab in our DFT code, 3 runs (40 to 160 atoms): 73 to 721 s each on 16 vCPUs (Intel Xeon).", "r²SCAN+rVV10 single point of a slab in our DFT code, 3 runs (40 to 160 atoms): 53 to 466 s each on 16 vCPUs (Intel Xeon)."]}